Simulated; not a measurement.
{"series": "Adsorption of MeOH on wurtzite ZnO(10-10)", "what_changes": "how the surface is ended", "about": "These values are gathered from the members' own records, and the series may have further members that aren't given here. A pair of members is compared in the methods that have both. The methods disagree on it if two put it in opposite orders, each by more than any stated margin, and it's otherwise too close to tell if one is within that margin. Signs are counted likewise. A percentage is null where the mean size is within the margin. Agreement between methods doesn't show that they're right.", "quantities": [{"quantity": "adsorption energy, in eV", "methods_and_checks": ["Plane-wave PAW DFT, with one adsorbate in a periodic slab's cell. A learned potential proposed the poses, r²SCAN+rVV10 relaxed the best, and the other functionals took its lowest structure, which they relaxed again on metals and left as it was elsewhere, so another form may be lower in them. Each value is for the lowest structure found in which the adsorbate stays whole, counted from the clean slab and the free adsorbate, and is negative for binding. A member that reacted in every start, or in effect in its lowest structure, is missing. Reactions weren't searched for and no barrier was calculated, so a member with no remark on a lower product may be only metastable too. Members can also differ in their cell, as each one's coverage shows, and unlike surfaces in their slab's thickness and in how fully they're ended."], "members": [{"member": "bare wurtzite ZnO(10-10)", "note": "0.7 per nm²; O bonded to the surface's Zn at 2.03 Å, hydrogen-bonded", "r²SCAN+rVV10": -1.44, "rev-vdW-DF2": -1.28, "RPBE-D3": -1.32, "HSE06-D3": -1.35, "ωB97M-V": -1.39}, {"member": "fluorinated wurtzite ZnO(10-10), with 11.9 F per nm²", "note": "0.7 per nm²; O bonded to the surface's Zn at 2.02 Å, hydrogen-bonded; counted from a metastable form of the clean slab; its class is unchecked against measurements", "r²SCAN+rVV10": -1.05, "rev-vdW-DF2": -0.87, "RPBE-D3": -0.81, "HSE06-D3": -0.9, "ωB97M-V": -0.95}, {"member": "hydroxylated wurtzite ZnO(10-10), with 3.0 terminal OH, 3.0 bridging OH and 3.0 H₂O per nm²", "note": "0.7 per nm²; hydrogen-bonded; its class is unchecked against measurements", "r²SCAN+rVV10": -0.72, "rev-vdW-DF2": -0.65, "RPBE-D3": -0.59, "HSE06-D3": -0.69, "ωB97M-V": -0.63}], "agreement": {"margin": 0.05, "all methods": {"on_each_member's_sign": {"agree": 3, "disagree": 0}, "on_each_pair's_order": {"agree": 3, "disagree": 0}}, "rev-vdW-DF2 against r²SCAN+rVV10": {"on_each_member's_sign": {"agree": 3, "disagree": 0}, "on_each_pair's_order": {"agree": 3, "disagree": 0}, "mean_difference": 0.137, "mean_absolute_difference_as_percent_of_the_mean_size": 12.8, "mean_absolute_difference_in_changes_between_members_as_percent_of_their_mean_size": 15.3}, "RPBE-D3 against r²SCAN+rVV10": {"on_each_member's_sign": {"agree": 3, "disagree": 0}, "on_each_pair's_order": {"agree": 3, "disagree": 0}, "mean_difference": 0.163, "mean_absolute_difference_as_percent_of_the_mean_size": 15.3, "mean_absolute_difference_in_changes_between_members_as_percent_of_their_mean_size": 16.7}, "HSE06-D3 against r²SCAN+rVV10": {"on_each_member's_sign": {"agree": 3, "disagree": 0}, "on_each_pair's_order": {"agree": 3, "disagree": 0}, "mean_difference": 0.09, "mean_absolute_difference_as_percent_of_the_mean_size": 8.4, "mean_absolute_difference_in_changes_between_members_as_percent_of_their_mean_size": 16.7}, "ωB97M-V against r²SCAN+rVV10": {"on_each_member's_sign": {"agree": 3, "disagree": 0}, "on_each_pair's_order": {"agree": 3, "disagree": 0}, "mean_difference": 0.08, "mean_absolute_difference_as_percent_of_the_mean_size": 7.5, "mean_absolute_difference_in_changes_between_members_as_percent_of_their_mean_size": 6.9}}}]}